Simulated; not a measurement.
{"material": "F-43m AlSb(111)B on R-3m Bi₂Te₃(0001)", "family": "junctions of semiconductors and insulators", "design": {"substrate": "Bi2Te3", "film": "AlSb", "fit": 1}, "method": "One abrupt interface between two stoichiometric slabs in vacuum, at 0 K, with the film strained to the substrate. Indices are on the axes of each space group's standard setting. Each crystal was relaxed beforehand in r²SCAN+rVV10 in VASP. The learned potential PET-MAD ranked its faces and endings, and with D3 chose the arrangement, and but for magnetic metals and some other magnets set the film's thinning and inner displacements and each slab's far face, which DFT holds as they are. r²SCAN+rVV10 in our DFT code (PAW, 480 eV, dipole correction) relaxed up to 6 Å on each side of the interface, and the same atoms of each slab alone, for up to three pairs of endings. The values are those of the pair with the highest work of separation less the cost of its two cuts, which is the potential's less what the bare slabs gain in DFT. Band edges are those of the unstrained bulk crystals in HSE06, plus any spin–orbit shift, lined up by the atoms' potentials in each slab's middle, and followed to the interface along any field there. The spin–orbit shifts of Bi₂Te₃ are HSE06's own, on that build. They're how far the whole zone's edges move, against the mean potential, when the coupling is turned on. The spin–orbit shifts of AlSb are from r²SCAN in VASP.", "check_against_measurements": {"summary": "The valence offsets were compared with published measurements on 103 pairs, whatever face was measured, and the conduction offsets on 40, many of them derived from measured gaps. They were 0.91 and 0.93 eV off (root mean square). Half of the valence offsets were within 0.38 eV, but 19 missed by over 1 eV, and the worst by 3.9 eV. Sorted afterwards, those with a face that is said to be made neutral by a partly filled plane, or with a warning of a field, did no better than predicting no change, and those with a gap of over 6 eV were about 1.2 eV off. The work and the dipole are unchecked. About a fifth of the library was added after this comparison: most of its magnets, ordered alloys and semimetals, every crystal of over 24 atoms, and those with Pr, Nd or a noble gas.", "properties": {"valence offset": {"bar": "missed, with a mean error in a change of 0.92 eV, against a bar of 0.35 and 1.76 for predicting no change", "least_change_taken_as_resolved": "0.95 eV"}, "conduction offset": {"bar": "missed, with a mean error in a change of 0.70 eV, against a bar of 0.35 and 1.42 for predicting no change", "least_change_taken_as_resolved": "0.95 eV"}}}, "known_limit": "Our DFT code often warns that a k-mesh, which is shifted off Γ, lacks the crystal's symmetry. For 107 bulk crystals with that warning, the HSE06 gaps were within 0.1 eV of VASP's. Its effect on the slabs is untested.", "warnings": ["Nothing tests how far the two crystals would react in time, or whether this interface could be grown. Other faces, endings or oxygen contents can give very different values."], "caution": "Some of these results are doubtful; see the notes after them.", "substrate": {"formula": "Bi2Te3", "space_group": "R-3m", "lattice_lengths_A": [4.393, 4.393, 31.582], "face": "(0001)", "cells_in_the_ending": 1, "outer_planes_before_relaxing": "Te, Bi at 1.7 Å", "on_the_relaxed_bare_face": "each element's outermost atom lies at a depth of 0.0 Å for Te and 1.7 Å for Bi", "hse06_gap_eV": 0.08, "r2scan_rvv10_gap_without_spin_orbit_coupling_eV": 0.72, "spin_orbit_coupling_included": true, "bare_ionisation_energy_eV": 5.3, "bare_electron_affinity_eV": 5.21}, "film": {"formula": "AlSb", "space_group": "F-43m", "lattice_lengths_A": [6.165, 6.165, 6.165], "face": "(111)B", "cells_in_the_ending": 4, "outer_planes_before_relaxing": "Al, Sb₄ at 2.7 Å", "on_the_relaxed_bare_face": "each element's outermost atom lies at a depth of 0.0 Å for Al and 0.8 Å for Sb", "note": "The lattice lengths are the unstrained crystal's, and the bare levels the strained film's.", "hse06_gap_eV": 1.55, "r2scan_rvv10_gap_without_spin_orbit_coupling_eV": 1.45, "spin_orbit_coupling_included": true, "bare_ionisation_energy_eV": 4.86, "bare_electron_affinity_eV": 3.31}, "fit": "4 cells of AlSb(111)B on 4 of Bi₂Te₃(0001), with [1-10] along [1-210], in 66.9 Å² and 116 atoms; the film is strained by +0.8% and +0.8% in the plane and −0.4% along its normal", "values": {"valence_offset_eV": null, "conduction_offset_eV": null, "work_of_separation_J_per_m2": 0.35, "shortest_distance_across_A": 2.7, "interface_dipole_eV": null, "alignment": null}, "standard_errors": {"valence_offset_eV": null, "conduction_offset_eV": null, "interface_dipole_eV": null}, "definitions": {"valence_offset_eV": "The film's valence edge less the substrate's.", "conduction_offset_eV": "The film's conduction edge less the substrate's.", "work_of_separation_J_per_m2": "The energy to part the interface into two relaxed slabs, with the film still strained.", "shortest_distance_across_A": "The shortest distance between an atom of the substrate and one of the film.", "interface_dipole_eV": "How far joining raises the film's levels against the substrate's, from where a common vacuum level puts them.", "standard_errors": "Rough allowances for tied endings, a field in a slab, charge in r²SCAN's bands or a semimetal's gap on the k-mesh. They aren't statistical, and leave out the method's own error."}, "search": ["the learned potential PET-MAD, with D3's dispersion, relaxed 32 placings of 2 pairs of endings, and has a work of separation of 0.43 J/m² for this one", "Bi₂Te₃ ends, before relaxing and in one cell of its face, in Te, Bi at 1.7 Å", "AlSb(111)B is made neutral by a partly filled outer plane, and ends, before relaxing and in 4 cells of its face, in Al, Sb₄ at 2.7 Å"], "other_endings": null, "bonding": "shortest distance across 2.70 Å (Al–Te, the film's atom first); contacts within 1.17 times their covalent radii and 0.7 Å of both atoms' shortest: Al–Te 4.5 per nm² at 2.70–2.71 Å", "structure": {"cell_A": [[8.786, 0.0, 0.0], [-4.393, 7.609, 0.0], [0.0, 0.0, 67.2]], "symbols": "Te Bi Te Bi Te Te Bi Te Bi Te Te Bi Te Bi Te Te Bi Te Bi Te Te Bi Te Bi Te Te Bi Te Bi Te Te Bi Te Bi Te Te Bi Te Bi Te Te Bi Te Bi Te Te Bi Te Bi Te Te Bi Te Bi Te Te Bi Te Bi Te Al Al Al Sb Sb Sb Sb Al Al Al Al Sb Sb Sb Sb Al Al Al Al Sb Sb Sb Sb Al Al Al Al Sb Sb Sb Sb Al Al Al Al Sb Sb Sb Sb Al Al Al Al Sb Sb Sb Sb Al Al Al Al Sb Sb Sb Sb Al", "substrate_atoms": 60, "positions_from_the_learned_potential_A": [[0.01, 0.0, 7.04], [2.2, 1.27, 8.75], [0.0, 2.54, 10.81], [0.0, 0.0, 12.85], [2.2, 1.27, 14.57], [0.0, 2.54, 17.58], [2.2, 3.8, 19.3], [2.2, 1.27, 21.34], [0.0, 2.54, 23.38], [2.2, 3.8, 25.1], [2.2, 1.27, 28.11], [-0.0, 2.54, 29.83], [8.77, 0.0, 31.93], [2.19, 1.23, 34.01], [0.02, 2.55, 35.75], [-2.19, 3.81, 7.04], [0.01, 5.08, 8.75], [-2.19, 6.34, 10.81], [-2.2, 3.8, 12.85], [-0.0, 5.07, 14.57], [-2.2, 6.34, 17.58], [-0.0, 7.61, 19.3], [-0.0, 5.07, 21.34], [-2.2, 6.34, 23.38], [-0.0, 7.61, 25.1], [0.0, 5.07, 28.11], [-2.2, 6.34, 29.83], [6.59, 3.79, 31.93], [-0.04, 5.09, 34.01], [-2.21, 6.34, 35.77], [4.4, 0.0, 7.04], [6.6, 1.27, 8.75], [4.4, 2.54, 10.81], [4.39, 0.0, 12.85], [6.59, 1.27, 14.57], [4.39, 2.54, 17.58], [6.59, 3.8, 19.3], [6.59, 1.27, 21.34], [4.39, 2.54, 23.38], [6.59, 3.8, 25.1], [6.59, 1.27, 28.11], [4.39, 2.54, 29.83], [4.4, 0.0, 31.93], [6.58, 1.27, 33.61], [4.36, 2.55, 35.75], [2.2, 3.81, 7.04], [4.4, 5.08, 8.75], [2.2, 6.34, 10.81], [2.2, 3.8, 12.85], [4.39, 5.07, 14.57], [2.2, 6.34, 17.58], [4.39, 7.61, 19.3], [4.39, 5.07, 21.34], [2.2, 6.34, 23.38], [4.39, 7.61, 25.1], [4.39, 5.07, 28.11], [2.2, 6.34, 29.83], [2.19, 3.8, 31.87], [4.41, 5.08, 34.0], [2.19, 6.31, 35.76], [6.41, 1.33, 60.11], [2.34, 1.33, 60.12], [4.38, 4.86, 60.11], [4.38, 7.58, 60.03], [-0.02, 7.29, 60.16], [-1.96, 3.92, 60.16], [1.94, 3.92, 60.15], [4.38, 7.59, 57.31], [-0.01, 7.59, 57.47], [6.58, 3.79, 57.46], [2.19, 3.79, 57.46], [-2.19, 6.31, 56.52], [2.17, 6.32, 56.52], [-0.01, 2.54, 56.52], [4.38, 2.52, 56.54], [-2.21, 6.31, 53.87], [2.19, 6.31, 53.87], [-0.01, 2.51, 53.87], [4.38, 2.51, 53.87], [-0.01, 5.05, 52.99], [4.38, 5.05, 52.99], [2.19, 1.24, 52.99], [6.58, 1.24, 52.99], [-0.01, 5.05, 50.32], [4.38, 5.05, 50.32], [2.19, 1.24, 50.32], [6.58, 1.24, 50.32], [2.19, 3.78, 49.44], [6.58, 3.78, 49.44], [-0.01, 7.58, 49.44], [4.38, 7.58, 49.44], [2.19, 3.78, 46.77], [6.58, 3.78, 46.77], [-0.01, 7.58, 46.77], [4.38, 7.58, 46.77], [4.38, 2.51, 45.9], [-0.01, 2.51, 45.9], [2.19, 6.31, 45.9], [-2.21, 6.31, 45.9], [4.38, 2.51, 43.23], [-0.01, 2.51, 43.23], [2.19, 6.31, 43.23], [-2.21, 6.31, 43.23], [6.58, 1.24, 42.32], [2.19, 1.23, 42.37], [4.4, 5.05, 42.37], [-0.02, 5.05, 42.37], [6.58, 1.24, 39.61], [2.18, 1.1, 39.69], [4.51, 5.12, 39.69], [-0.14, 5.12, 39.69], [4.37, 7.59, 38.64], [-0.0, 7.59, 38.65], [6.58, 3.77, 38.64], [2.19, 3.78, 39.28], [2.19, 3.8, 36.72]], "relaxed_positions_A": [[0.01, 0.0, 7.04], [2.2, 1.27, 8.75], [0.0, 2.54, 10.81], [0.0, 0.0, 12.85], [2.2, 1.27, 14.57], [0.0, 2.54, 17.58], [2.2, 3.8, 19.3], [2.2, 1.27, 21.34], [0.0, 2.54, 23.38], [2.2, 3.8, 25.1], [2.2, 1.27, 28.11], [0.0, 2.54, 29.83], [8.79, -0.0, 31.9], [2.21, 1.21, 34.03], [-0.0, 2.5, 35.76], [-2.19, 3.81, 7.04], [0.01, 5.08, 8.75], [-2.19, 6.34, 10.81], [-2.2, 3.8, 12.85], [0.0, 5.07, 14.57], [-2.2, 6.34, 17.58], [0.0, 7.61, 19.3], [0.0, 5.07, 21.34], [-2.2, 6.34, 23.38], [0.0, 7.61, 25.1], [0.0, 5.07, 28.11], [-2.2, 6.34, 29.83], [6.63, 3.82, 31.92], [0.01, 5.07, 34.03], [-2.17, 6.32, 35.81], [4.4, 0.0, 7.04], [6.6, 1.27, 8.75], [4.4, 2.54, 10.81], [4.39, 0.0, 12.85], [6.59, 1.27, 14.57], [4.39, 2.54, 17.58], [6.59, 3.8, 19.3], [6.59, 1.27, 21.34], [4.39, 2.54, 23.38], [6.59, 3.8, 25.1], [6.59, 1.27, 28.11], [4.39, 2.54, 29.83], [4.4, -0.04, 31.92], [6.58, 1.27, 33.53], [4.4, 2.53, 35.77], [2.2, 3.81, 7.04], [4.4, 5.08, 8.75], [2.2, 6.34, 10.81], [2.2, 3.8, 12.85], [4.39, 5.07, 14.57], [2.2, 6.34, 17.58], [4.39, 7.61, 19.3], [4.39, 5.07, 21.34], [2.2, 6.34, 23.38], [4.39, 7.61, 25.1], [4.39, 5.07, 28.11], [2.2, 6.34, 29.83], [2.22, 3.79, 31.84], [4.45, 5.09, 34.03], [2.23, 6.35, 35.76], [6.39, 1.34, 60.05], [2.32, 1.35, 60.05], [4.36, 4.87, 60.04], [4.36, 7.6, 59.96], [-0.04, 7.31, 60.09], [-1.98, 3.93, 60.09], [1.92, 3.94, 60.08], [4.37, 7.61, 57.24], [-0.03, 7.61, 57.4], [6.56, 3.8, 57.39], [2.17, 3.8, 57.39], [-2.21, 6.33, 56.45], [2.15, 6.33, 56.45], [-0.03, 2.55, 56.45], [4.37, 2.54, 56.47], [-2.22, 6.33, 53.8], [2.17, 6.33, 53.8], [-0.03, 2.53, 53.8], [4.37, 2.53, 53.8], [-0.03, 5.06, 52.92], [4.37, 5.06, 52.92], [2.17, 1.26, 52.92], [6.56, 1.26, 52.92], [-0.03, 5.06, 50.25], [4.37, 5.06, 50.25], [2.17, 1.26, 50.25], [6.56, 1.26, 50.25], [2.17, 3.79, 49.37], [6.56, 3.79, 49.37], [-0.03, 7.6, 49.37], [4.37, 7.6, 49.37], [2.17, 3.79, 46.7], [6.56, 3.79, 46.7], [-0.03, 7.6, 46.7], [4.37, 7.6, 46.7], [4.37, 2.53, 45.83], [-0.03, 2.53, 45.83], [2.17, 6.33, 45.83], [-2.22, 6.33, 45.83], [4.37, 2.53, 43.16], [-0.03, 2.53, 43.16], [2.17, 6.33, 43.16], [-2.22, 6.33, 43.16], [6.56, 1.26, 42.26], [2.17, 1.24, 42.3], [4.38, 5.07, 42.3], [-0.04, 5.07, 42.3], [6.57, 1.26, 39.56], [2.18, 1.11, 39.61], [4.5, 5.13, 39.61], [-0.15, 5.14, 39.61], [4.36, 7.61, 38.58], [-0.01, 7.61, 38.58], [6.57, 3.77, 38.58], [2.17, 3.79, 39.21], [2.19, 3.81, 36.65]], "largest_force_eV_per_A": 0.023}, "notes_on_the_results": {"warnings": ["Spin–orbit coupling may close or invert Bi₂Te₃'s gap, so its edges may be out by a few tenths of an eV.", "Alone, the slab of AlSb has states deep in its gap, as a face that isn't fully reconstructed does. Its bare levels, the dipole and the work may therefore be far from a real surface's, and so may the line-up where the crystals hardly bond.", "Alone, the slab of AlSb has rearranged, moving an atom of Al by 3.0 Å. Its bare levels are that slab's, and the work is measured against it.", "The comparison with measurements had no search of the whole zone, and took every spin–orbit shift from r²SCAN, so it doesn't test how the edges of Bi₂Te₃ are found here."], "why_null": "Values of valence_offset_eV, conduction_offset_eV, interface_dipole_eV, alignment and other_endings that aren't known to be sound are left out."}, "run_times": ["structure search with the learned potential PET-MAD and D3 (116 atoms): 232 s on 16 vCPUs (AMD EPYC).", "r²SCAN+rVV10 potentials and edges of a bulk crystal in our DFT code, 2 runs (2 to 5 atoms): 7 to 8 s each on 16 vCPUs (AMD EPYC).", "HSE06 band edges of a bulk crystal in our DFT code, 2 runs (2 to 5 atoms): 10 to 15 s each on 16 vCPUs (AMD EPYC).", "r²SCAN+rVV10 relaxation of a slab in our DFT code, 5 runs (56 to 116 atoms): 31 to 324 s each on 16 vCPUs (AMD EPYC, Intel Xeon).", "r²SCAN+rVV10 single point of a slab in our DFT code, 5 runs (56 to 116 atoms): 45 to 263 s each on 16 vCPUs (AMD EPYC).", "HSE06 band edges of Bi₂Te₃, at listed points and over the zone, in our DFT code (5 atoms): 14 s on 16 vCPUs (AMD EPYC).", "HSE06 band edges of Bi₂Te₃ over the zone, without and with spin–orbit coupling, each started from r²SCAN, in our DFT code (5 atoms): 174 s on 16 vCPUs (Intel Xeon).", "HSE06 band edges of AlSb, at listed points and over the zone, in our DFT code (2 atoms): 10 s on 16 vCPUs (AMD EPYC)."]}